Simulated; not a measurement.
{"formula": "NiPo2", "space_group": "P-3m1", "property": "plasma frequency and Fermi velocity", "method": {"name": "r²SCAN+rVV10", "program": "The DFT code and BoltzTraP2 26.3.1", "known_error": "In our tests on 28 metals, its plasma frequencies missed the measured ones by 13% in the median and were mostly too high, most of all in the magnets Fe and FeSn, at 1.7 and 2.6 times the measured."}, "notes": ["BoltzTraP2 interpolated the bands from 351 irreducible k-points. The sums over the Fermi surface are at 300 K, without spin–orbit coupling. The plasma frequency is Drude's, unscreened. All electrons are taken to have one mean free path λ, which isn't calculated. Correlations that make electrons heavier are left out.", "The remaining notes are on the crystal's structure and ground state.", "Nearly all the compounds of Po from which the hull is built are copies of like elements' compounds, so a missing competing phase is likelier than usual."], "values": {"plasma_frequency_eV": 5.37, "rms_fermi_velocity_1e5_m_per_s": 6.98, "resistivity_times_mean_free_path_1e-16_ohm_m2": 13.1, "lowest_plasma_frequency_eV": 4.74, "highest_plasma_frequency_eV": 5.66, "resistivity_times_mean_free_path_along_best_axis_1e-16_ohm_m2": 12.4, "resistivity_times_mean_free_path_along_worst_axis_1e-16_ohm_m2": 14.8}, "structure": {"cell": {"a": 3.962, "c": 5.57}, "sites": [["Ni", "1a", 0, 0, 0], ["Po", "2d", "1/3", "2/3", 0.2455]], "relaxed_in": "r²SCAN+rVV10", "starting_structure": "a guess, made by putting other elements into another crystal's structure, with its cell estimated from like compounds, by learned potentials and a fit to DFT's volumes"}, "ground_state": {"method": "r²SCAN+rVV10", "program": "dft", "energy_above_hull_meV_per_atom": 0, "magnetic_order": "none"}, "notes_on_the_results": {"notes": ["The plasma frequency is 5.66 eV in the ab plane and 4.74 along c, with a root mean square of 5.37. On their own k-mesh, these sums have 0.57 states per eV and atom at the Fermi level.", "The resistivity times λ is 12.4 × 10⁻¹⁶ Ω m² in the ab plane and 14.8 along c, with a harmonic mean of 13.1."]}, "run_times": {"this_property": ["r²SCAN+rVV10 single point with band energies, 3 runs (3 atoms, 700 k-points): from 9 s (bands at 131 k-points) to 14 s (bands at 351 k-points) on 4 vCPUs (AMD EPYC), summing to 36 s.", "BoltzTraP2, band interpolation and Boltzmann transport, 2 runs (3 atoms, 5 bands): 10 s (131 irreducible k-points) and 10 s (351 irreducible k-points) on 4 vCPUs (AMD EPYC).", "Together these used 3.7 vCPU-minutes."]}}